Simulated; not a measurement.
{"film": "amorphous Ga₂O₃", "defect": "an oxygen vacancy", "series": "Oxygen vacancies in amorphous Ga₂O₃, from site to site", "method": "Plane-wave PAW DFT in our DFT code, at the one k-point (¼, ¼, ¼) and at the film's own fixed lattice. r²SCAN found the structures, with the middle of a smooth cutoff at 330 eV in the searches and then at 540 eV. HSE06, DD-PBE0 and HISS are single points at those structures, at 510 eV. DD-PBE0 has 1/ε∞ = 0.307 of exact exchange, by the film's calculated ε∞, and HISS is a double range-separated hybrid. An even number of electrons was relaxed without spin, and then tested for a lower magnetic state in r²SCAN, but in the hybrids only at saddles with a narrow gap. \"HSE06, relaxed\" is no single point, but has each structure converged again in HSE06. At each charge DFT relaxed starting structures about the site, and for a full shell that stayed there a learned potential proposed more. The lowest form at the site was taken, which needn't be the lowest in the cell. Where hops were searched, it then settled, step by step, into any lower minimum that it reaches with its electrons kept, either over less than 0.2 eV or, if that minimum is no hop away, by a way no higher than its lowest hop. Values are for the settled form unless they say otherwise. A vacancy lies at that O site of the perfect film which is left over when all O are matched to those by the least movement, so it can move while trapped electrons stay on some of the same metals. An ionised one often settles at another site, and its main level then includes that move. Annealing, which wasn't done, would let an ionised one find lower sites and the glass close up further about it, and so raise its levels. A hop moves an O or H by over 1.5 Å to another site, or changes what an H is bonded to. It keeps any trapped electrons at every minimum and saddle on its way, and in r²SCAN has a barrier back of at least 0.15 eV. Its barrier is r²SCAN's highest saddle over the start, with no zero-point energy or correction for images. Where it has several, those within 0.1 eV of that one were tested too, and some lower ones, as where its prefactor is large. Its rate adds the waiting time over any of them that lengthens the wait by a quarter or more in some method. An untested one may still be the slowest. A rate is along that one way, and counts no time in any minimum but the start. A hop's end may fall further. A single hop may be undone, so these aren't the activation energies of diffusion. Climbing-image nudged elastic bands (NEBs) ran towards the likeliest neighbouring minima. A saddle was sought at each hump, and any that converged was relaxed down both sides, until saddles, or NEBs with no hump, joined the two ends, or a few rounds had run. The lowest hops found are given, with each sort of end in turn. Rates are from harmonic transition-state theory with quantum modes and no thermal expansion, times Skodje and Truhlar's tunnelling factor for a parabolic barrier. A prefactor is one saddle's rate divided by exp(−barrier/kT), so it includes the zero-point energy, which the barrier leaves out. Every method's rate has r²SCAN's prefactor, in which any other mode within 15 cm⁻¹ of zero counts as 15. The modes are the whole cell's, at the lower cutoff. Structures and charges are r²SCAN's. In, Ga and Zn count as bonded to O within 2.65, 2.35 and 2.5 Å, and to H within 2.45, 2.2 and 2.25. A bond to O is broken or made if it passes that by 0.15 Å on both sides. Coordinates are in Å from the O, the vacant site, the H or the middle of two H.", "film's_making": "The film is modelled by 8 cubic, periodic and stoichiometric cells of 180 atoms, with no surface and no hydrogen of their own. A learned potential cooled each from a melt, at 10 K/ps from 1,900 to 700 K, at no pressure. r²SCAN relaxed the cells to zero pressure, though a cube keeps a shear stress of about 1 GPa, and aged them: it put a vacancy (neutral, and +2) or a proton at each O, or a hydride beside each metal atom, relaxed, undid that and relaxed again, and kept any form that was over 0.04 eV lower with no O–O or metal–metal bond. A wider search can still find lower ones. A sputtered or ALD film isn't made so, and its structure may differ.", "known_errors": "At 34 sites r²SCAN's search was repeated with twice the effort and another seed. Of their 50 lowest barriers, 37 stayed within 0.05 eV. The rest moved by a median of 24%, and three several-fold, mostly as the defect began in another form. At the full cutoff and with opposite finite differences, 12 hops' r²SCAN prefactors moved by 0.08 of a decade (root mean square; 20%), but the harmonic approximation itself wasn't tested. Converged again in cells eight times as large, in r²SCAN at the lower cutoff, 61 barriers moved by 0.10 eV (root mean square; 12% of their mean), and most where the defect rearranges the film widely. Nine more had saddles whose filled level lay over r²SCAN's conduction edge or within 0.3 eV of it, and at least four of those ionised. Even with their electrons kept at the defect, the nine fell by 25% on average (17% in HSE06 at those structures), and two by over 75%. At the same structures, 31 r²SCAN barriers differed in VASP by 0.05 eV (root mean square; 6%). Against the RPA at the same structures, 36 barriers of defects with H were on average 12% lower in r²SCAN, and 7 to 8% in HSE06 and DD-PBE0, while HISS's scattered by 12%. For 24 of bare vacancies, the root mean square difference was 5% in HSE06 and DD-PBE0, 10% in r²SCAN and 14% in HISS. ", "lab_check": "We found no measured barrier or rate that is known to be this defect's, so these values are unchecked. Models of films' anneals and transistors' drift that were built on like calculations have missed their tests against measurements.", "cell": {"atoms": "Ga72 O108", "side_Å": 12.74, "film's_density_g/cm³": 5.26}, "site": "cell 3, site 148 (Ga3), an O that was chosen at random, apart from its cell's others", "charges": [{"charge": "+2", "start": {"vacant_O_site_in_the_perfect_film,_which_isn't_the_chosen_one": {"its_metals_(and_how_many_O_each_has)": "Ga at 1.91 Å (5 O), Ga at 1.92 Å (4 O), Ga at 2.01 Å (5 O)", "Bader_charge_e": -1.32, "electron's_potential_energy_over_the_mean_at_O_eV": 0.17}}, "search": "13 relaxations at neighbouring places, 27 NEBs and 28 saddles", "hops": [{"hop": "the vacancy moves", "saddles_on_the_way": 3, "at_the_highest": "a rearrangement on the way", "film's_change": {"furthest_move": "O by 2.02 Å", "move_over_0.5_Å": "7 O and 3 Ga", "bonds_broken": "4 Ga–O", "bonds_made": "7 Ga–O"}, "saddle": {"its_unstable_mode_moves_most": "Ga", "moving_O's_metals": "Ga at 1.81 Å (4 O), Ga at 1.84 Å (4 O)", "atoms_within_3.5_Å_of_the_moving_O_xyz": "O 0.00 0.00 0.00; Ga -1.32 0.77 -0.97; Ga -0.47 -0.47 1.72; O 0.90 -1.64 2.11; Ga 2.48 1.47 -0.10; O 1.60 1.70 -1.71; Ga 1.08 -2.00 -1.87; O -2.17 -1.15 1.65; O -2.68 1.38 0.24; O 3.09 -0.11 0.70; O -1.16 2.54 -1.51; O -2.18 0.14 -2.50; O 0.64 -0.84 -3.20; O -0.78 0.54 3.35; O 2.72 -1.26 -1.80; O -2.06 -2.47 -1.38", "imaginary_wavenumber_cm⁻¹": 70}, "end": {"metals_about_the_emptied_site": "Ga3"}, "end_over_the_start_eV": {"r²SCAN": 0.18, "HSE06": 0.17, "DD-PBE0": 0.14, "HISS": 0.16, "HSE06, relaxed": 0.18}, "barrier_eV": {"r²SCAN": 0.58, "HSE06": 0.55, "DD-PBE0": 0.53, "HISS": 0.49, "HSE06, relaxed": 0.55}, "barrier's_range_across_methods": {"eV": 0.1, "percent_of_their_mean": 18}, "zero-point_change_eV": 0.02, "other_saddles_that_slow_it": [{"over_r²SCAN's_highest_eV": {"r²SCAN": -0.09, "HSE06": -0.04, "DD-PBE0": -0.02, "HISS": 0.02}, "imaginary_wavenumber_cm⁻¹": 126, "zero-point_change_eV": -0.01, "prefactor_THz": {"100 °C": 4.2, "250 °C": 4.0, "400 °C": 4.0}}, {"over_r²SCAN's_highest_eV": {"r²SCAN": -0.13, "HSE06": -0.15, "DD-PBE0": -0.2, "HISS": -0.24}, "imaginary_wavenumber_cm⁻¹": 74, "zero-point_change_eV": 0.04, "prefactor_THz": {"100 °C": 0.38, "250 °C": 0.5, "400 °C": 0.56}}], "rates": {"100 °C": {"prefactor_THz": 3.0, "log10_of_the_rate_per_second": {"r²SCAN": 4.5, "HSE06": 5.0, "DD-PBE0": 5.2, "HISS": 5.5, "HSE06, relaxed": 4.9}, "range_in_decades": 1.0}, "250 °C": {"prefactor_THz": 3.6, "log10_of_the_rate_per_second": {"r²SCAN": 6.8, "HSE06": 7.1, "DD-PBE0": 7.2, "HISS": 7.4, "HSE06, relaxed": 7.0}, "range_in_decades": 0.7}, "400 °C": {"prefactor_THz": 3.9, "log10_of_the_rate_per_second": {"r²SCAN": 7.9, "HSE06": 8.2, "DD-PBE0": 8.3, "HISS": 8.5, "HSE06, relaxed": 8.2}, "range_in_decades": 0.6}}, "notes": ["Its rates count the other saddles given too, while the barrier and the prefactor beside them are those of r²SCAN's highest alone. A height over it is from single points at both saddles, as the search left them, with spin tested only at a narrow gap. Relaxed HSE06 takes HSE06's."]}, {"hop": "the vacancy moves", "saddles_on_the_way": 2, "film's_change": {"furthest_move": "Ga by 1.91 Å", "move_over_0.5_Å": "2 Ga and 8 O", "bonds_broken": "8 Ga–O", "bonds_made": "11 Ga–O"}, "saddle": {"its_unstable_mode_moves_most": "O", "moving_O's_metals": "Ga at 1.85 Å (4 O), Ga at 1.95 Å (5 O), Ga at 2.09 Å (5 O)", "atoms_within_3.5_Å_of_the_moving_O_xyz": "O 0.00 0.00 0.00; Ga -1.61 -0.91 0.05; Ga 1.29 -0.73 1.26; Ga -0.51 1.20 -1.62; Ga 0.06 2.21 1.17; O -1.88 -0.16 -1.68; O 0.84 0.84 2.28; O -0.95 2.53 -0.35; O 0.21 -2.02 1.85; O 1.25 1.12 -2.20; O 2.78 -0.54 0.20; O -2.67 0.45 1.06; Ga 2.53 0.01 -1.52; O 1.80 2.64 0.63; O -2.13 -2.65 0.04", "imaginary_wavenumber_cm⁻¹": 55}, "end": {"metals_about_the_emptied_site": "Ga3"}, "end_over_the_start_eV": {"r²SCAN": -1.06, "HSE06": -1.18, "DD-PBE0": -1.25, "HISS": -1.35, "HSE06, relaxed": -1.17}, "barrier_eV": {"r²SCAN": 0.77, "HSE06": 0.79, "DD-PBE0": 0.8, "HISS": 0.85, "HSE06, relaxed": 0.79}, "barrier's_range_across_methods": {"eV": 0.07, "percent_of_their_mean": 9}, "zero-point_change_eV": -0.01, "rates": {"100 °C": {"prefactor_THz": 6.7, "log10_of_the_rate_per_second": {"r²SCAN": 2.4, "HSE06": 2.2, "DD-PBE0": 2.0, "HISS": 1.4, "HSE06, relaxed": 2.1}, "range_in_decades": 1.0}, "250 °C": {"prefactor_THz": 6.9, "log10_of_the_rate_per_second": {"r²SCAN": 5.4, "HSE06": 5.2, "DD-PBE0": 5.1, "HISS": 4.7, "HSE06, relaxed": 5.2}, "range_in_decades": 0.7}, "400 °C": {"prefactor_THz": 7.0, "log10_of_the_rate_per_second": {"r²SCAN": 7.1, "HSE06": 6.9, "DD-PBE0": 6.9, "HISS": 6.5, "HSE06, relaxed": 6.9}, "range_in_decades": 0.6}}}, {"hop": "the vacancy moves", "saddles_on_the_way": 4, "film's_change": {"furthest_move": "O by 2.61 Å", "move_over_0.5_Å": "16 O and 8 Ga", "bonds_broken": "11 Ga–O", "bonds_made": "13 Ga–O"}, "saddle": {"its_unstable_mode_moves_most": "O", "moving_O's_metals": "Ga at 1.84 Å (4 O), Ga at 2.05 Å (5 O), Ga at 2.19 Å (6 O)", "atoms_within_3.5_Å_of_the_moving_O_xyz": "O 0.00 0.00 0.00; Ga 0.61 1.19 -1.27; Ga 0.67 -1.69 0.95; Ga -2.01 -0.84 0.11; Ga -0.40 1.18 2.02; O -2.10 0.78 1.27; O -1.11 -1.93 1.44; O 1.62 -0.58 2.21; O 0.91 2.72 -0.31; O 1.61 -2.41 -0.47; O -3.01 0.30 -1.08; O 2.26 1.00 -2.08; O -0.52 1.82 -2.64; O -1.47 -2.70 -1.15; Ga 2.79 1.03 1.77; O -0.85 -0.01 3.37; O 1.24 1.93 2.62", "imaginary_wavenumber_cm⁻¹": 98}, "end": {"metals_about_the_emptied_site": "Ga3"}, "end_over_the_start_eV": {"r²SCAN": -0.26, "HSE06": -0.22, "DD-PBE0": -0.15, "HISS": -0.04, "HSE06, relaxed": -0.21}, "barrier_eV": {"r²SCAN": 0.99, "HSE06": 1.06, "DD-PBE0": 1.15, "HISS": 1.28, "HSE06, relaxed": 1.07}, "barrier's_range_across_methods": {"eV": 0.29, "percent_of_their_mean": 26}, "zero-point_change_eV": -0.09, "rates": {"100 °C": {"prefactor_THz": 280.0, "log10_of_the_rate_per_second": {"r²SCAN": 1.1, "HSE06": 0.1, "DD-PBE0": -1.1, "HISS": -2.8, "HSE06, relaxed": 0.0}, "range_in_decades": 3.9}, "250 °C": {"prefactor_THz": 190.0, "log10_of_the_rate_per_second": {"r²SCAN": 4.8, "HSE06": 4.1, "DD-PBE0": 3.2, "HISS": 2.0, "HSE06, relaxed": 4.0}, "range_in_decades": 2.8}, "400 °C": {"prefactor_THz": 160.0, "log10_of_the_rate_per_second": {"r²SCAN": 6.8, "HSE06": 6.3, "DD-PBE0": 5.6, "HISS": 4.6, "HSE06, relaxed": 6.2}, "range_in_decades": 2.2}}}]}, {"charge": "0", "start": {"vacant_O_site_in_the_perfect_film": {"its_metals_(and_how_many_O_each_has)": "Ga at 1.81 Å (4 O), Ga at 1.88 Å (4 O), Ga at 1.99 Å (5 O)", "Bader_charge_e": -1.31, "electron's_potential_energy_over_the_mean_at_O_eV": -0.35}, "trapped_electrons": {"of_the_highest_filled_level": "Ga with 3 O has 23% (and gains 0.75 e), Ga with 3 O has 15% (and gains 0.46 e)", "closest_of_those_metals": "Ga–Ga at 2.58 Å, against 3.19 in the perfect film"}}, "search": "14 relaxations at neighbouring places, 27 NEBs and 23 saddles", "ionising": "It can give electrons to the conduction band. In r²SCAN the lowest such way found has its top 1.51 eV over the start. That is only an upper bound, and has no rate, since the band lies well over its true edge at this k-point. That way is lower than any hop that was found at this charge, so in r²SCAN it would probably ionise first.", "hops": [{"hop": "the vacancy moves", "saddles_on_the_way": 1, "film's_change": {"furthest_move": "O by 2.48 Å", "move_over_0.5_Å": "3 O and 1 Ga", "bonds_broken": "5 Ga–O", "bonds_made": "3 Ga–O"}, "saddle": {"its_unstable_mode_moves_most": "O", "moving_O's_metals": "Ga at 1.85 Å (4 O), Ga at 1.85 Å (4 O)", "atoms_within_3.5_Å_of_the_moving_O_xyz": "O 0.00 0.00 0.00; Ga -1.40 0.56 -1.07; Ga -0.57 -0.59 1.66; Ga 2.26 1.22 -0.22; Ga 0.63 -1.96 -1.66; O 1.46 1.48 -1.87; O 0.78 -1.83 1.97; O -2.26 -1.33 1.56; O -2.83 1.16 0.12; O -1.29 2.33 -1.64; O 3.09 -0.28 0.64; O 2.42 -1.38 -1.83; O -0.98 0.33 3.32; O -2.32 -0.08 -2.59", "imaginary_wavenumber_cm⁻¹": 192}, "end": {"trapped_electrons": {"of_the_highest_filled_level": "Ga with 3 O has 23% (and gains 0.67 e), Ga with 3 O has 20% (and gains 0.58 e)", "closest_of_those_metals": "Ga–Ga at 2.59 Å, against 3.39 in the perfect film"}, "metals_about_the_emptied_site": "Ga3"}, "end_over_the_start_eV": {"r²SCAN": 0.12, "HSE06": 0.03, "DD-PBE0": -0.05, "HISS": -0.19, "HSE06, relaxed": 0.02}, "barrier_eV": {"r²SCAN": 1.74, "HSE06": 2.04, "HSE06, relaxed": 2.04}, "barrier's_range_across_methods": {"eV": 0.3, "percent_of_their_mean": 16}, "zero-point_change_eV": -0.06, "notes": ["At the saddle, in DD-PBE0 and HISS, the electrons lie in the conduction band, so there is no value.", "At the saddle, in r²SCAN, HSE06 and relaxed HSE06, the highest filled level lies over the conduction edge or within 0.3 eV of it, so in a larger cell the band may take its electrons.", "At the saddle, in DD-PBE0 and HISS, two electrons are unpaired, though the structure was found without spin.", "At the saddle, the program warns of gap_may_close in HSE06, DD-PBE0, HISS and relaxed HSE06."]}]}], "note_on_the_runs": "A run of rough relaxations has up to four, with the time of all and the steps of the longest.", "run_times": ["rough r²SCAN relaxations of a search, in our DFT code, 8 runs (179 atoms): 146 to 634 s each on 8 vCPUs (AMD EPYC).", "rough r²SCAN bands, with their saddles and descents, in our DFT code, 54 runs (179 atoms): 85 to 2,881 s each on 8 vCPUs (AMD EPYC, Intel Xeon).", "r²SCAN saddle search and single point, in our DFT code, 5 runs (179 atoms): 271 to 932 s each on 8 vCPUs (AMD EPYC).", "single points in HSE06, DD-PBE0, HISS, with the search for lower states, in our DFT code, 8 runs (179 atoms): 38 to 217 s each on one H200.", "HSE06 saddle search and single point, in our DFT code, 4 runs (179 atoms): 23 to 33 s each on one H200.", "r²SCAN relaxation and single point, in our DFT code, 4 runs (179 atoms): 211 to 301 s each on 8 vCPUs (AMD EPYC).", "HSE06 relaxation and single point, in our DFT code, 4 runs (179 atoms): 22 to 27 s each on one H200.", "the whole cell's rough r²SCAN force constants, by finite differences, in our DFT code, 6 runs (179 atoms): 148 to 193 s each on one H200.", "the whole cell's rough r²SCAN force constants, by finite differences, in our DFT code, 2 runs (179 atoms): 197 to 201 s each on one H100.", "single points in r²SCAN, HSE06, DD-PBE0, HISS, with the search for lower states, in our DFT code, 3 runs (179 atoms): 42 to 51 s each on one H100."]}